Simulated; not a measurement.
{"subject": "Diffusion of Y along the (10-12)[1-210] symmetric tilt boundary of Ru (hcp)", "series": ["Solutes and the host's own atoms diffusing along the (10-12)[1-210] symmetric tilt boundary of Ru (hcp), in which the moving element changes", "Diffusion of Y along grain boundaries of Ru (hcp), in which the boundary changes", "Diffusion of Y along the (10-12)[1-210] symmetric tilt boundary of metals, in which the host changes"], "method": "Plane-wave PAW r²SCAN, at a cutoff of 450 eV, with no spin–orbit coupling, zero-point energy, tunnelling or entropy. The periodic cell has 128 sites and one defect, 8.3 Å from its images. Its size is fixed, as are the atoms at its second boundary, 12.7 Å away. The perfect crystal's cell has 96 sites, and meshes that are about as dense. A learned potential proposed the defect's forms and the hops between them, some of several atoms at once, within about 4.5 Å of the boundary. An optimiser of ours then relaxed on r²SCAN's forces the forms that might be lowest, and the forms and saddles of the lowest routes, aiming at 0.03 eV/Å, on 6 k-points and with a Gaussian smearing of 0.25 eV. Those runs had no spin. It passed by those of the host's hops that the potential, corrected by the case's DFT results, put about 0.3 eV or more under their route's top. Hops in which atoms pass from site to site in a ring round the cell were left out. Each relaxed hop was traced from end to end, in steps that move no atom by more than about 1 Å, so a short one may have no points but its ends and its top. No frequencies were calculated. Each energy is a single point on 36 k-points, with a search for lower electronic states, extrapolated from a smearing of 0.15 eV. There the program solves a few k-points and interpolates to the rest, and the search's trials take a coarser mesh. The other methods are such single points on r²SCAN's deciding structures, on 36 k-points, scaled to their own volume of Ru: PBEsol (360 eV, lengths × 0.9954) and RPBE (360 eV, lengths × 1.0116). Lengths, charges and moments are r²SCAN's. A route is a chain of hops that carries Y on without end, at least partly along the named direction, and its migration barrier is its highest point over that defect's lowest form. A guest and its vacancy or extra atom travel together, within about half the cell's width, so routes on which they part are left out. Each activation energy counts from the lowest state in its own cell, so where the boundary binds the mover it can have a higher one than the crystal and still carry more. An activation energy adds the cost of forming that defect from the lowest state of Y in the same cell, with the host's atoms taken from or given to the perfect crystal.", "known_errors": "In random cases without a gap, a second search, twice as hard and on another potential, changed the easiest direction's value by 0.03 eV on average (2% of the mean value), and by over 0.1 eV in 4 of 32, and the other direction's by 0.02 eV on average (1% of the mean value), and by over 0.1 eV in 3 of 32. In tests, mostly of metals' grain boundaries, a new search in a cell of about twice the area changed the easiest direction's value by 0.15 eV on average (8% of the mean value), and by over 0.1 eV in 7 of 12, and the other direction's by 0.13 eV on average (6% of the mean value), and by over 0.1 eV in 3 of 11. One ordered boundary or interface at 0 K isn't a real one, which is more disordered and has many routes.", "lab_check": "This sort missed its lab check, of activation energies in metals. Differences between guests in one metal were off by 0.41 eV, or 148% of their measured size. Differences between metals' self-diffusion were off by 0.50 eV, or 54% of their measured size. Most guests' measurements are of the triple product, which includes segregation, and were compared with the route's top over the guest in the perfect crystal. The median of three of our higher-energy boundaries stood for a polycrystal. Each was taken in its easiest direction, though a real polycrystal needs the harder ones too.", "clean_boundary": {"method": "r²SCAN", "crystal": "hcp", "disorientation_deg": 84.59, "energy_J_m2": 0.97, "excess_volume_A": 0.09, "work_of_separation_J_m2": 5.69, "roomiest_hole_radius_A": 1.89, "roomiest_hole_radius_in_the_bulk_A": 1.89, "repeat_in_coincidence_cells": 1, "found_by": "A search of 2,447 trials on interatomic potentials, ranked by the learned PET-MAD, varied the grains' slide, the boundary's number of atoms and its repeat, at the crystal's composition. r²SCAN relaxed the lowest candidates, and this is the lowest of those that ended soundly, or the simplest that ties with it."}, "in_the_perfect_crystal": [{"defect": "Y on a site", "searched": {"PET-MAD": {"starts": 5, "forms": 1}, "r²SCAN": {"forms": 1}}, "forms": [{"form": "A", "Y": {"neighbours_A": {"Ru": [2.75, 2.75, 2.75, 2.75, 2.75, 2.75, 2.79, 2.79, 2.79, 2.79, 2.79, 2.79]}, "next_atom_beyond_those_A": 3.77, "Voronoi_volume_A3": 15.0, "from_the_nearest_Ru_site_A": 0.0, "Bader_charge_e": 1.47}, "over_the_lowest_form_eV": {"r²SCAN": 0.0}}], "lowest_form_over_the_lowest_state_of_Y_here_eV": {"r²SCAN": 0.0, "PBEsol": 0.0, "RPBE": 0.0}}, {"defect": "Y in place of Ru, with one Ru vacancy", "searched": {"PET-MAD": {"starts": 40, "forms": 9, "paths": 31}, "r²SCAN": {"forms": 4, "paths": 3, "further_tops_looked_at": 1}}, "forms": [{"form": "A", "Y": {"neighbours_A": {"Ru": [2.54, 2.54, 2.54, 2.54]}, "next_atom_beyond_those_A": 3.01, "Voronoi_volume_A3": 18.3, "from_the_nearest_Ru_site_A": 1.24, "Bader_charge_e": 1.47}, "emptiest_Ru_site_before_it_was_emptied": {"neighbours_A": {"Ru": [2.64, 2.64, 2.64, 2.64, 2.64, 2.64, 2.7, 2.7, 2.7, 2.7, 2.7, 2.7]}, "next_atom_beyond_those_A": 3.78, "Voronoi_volume_A3": 13.5}, "nearest_atom_to_that_site_now_A": 1.4, "Y_to_that_A": 1.4, "over_the_lowest_form_eV": {"r²SCAN": 0.0}}, {"form": "B", "Y": {"neighbours_A": {"Ru": [2.64, 2.64, 2.67, 2.69, 2.76, 2.76, 2.92, 2.93, 2.96, 2.97, 3.16]}, "next_atom_beyond_those_A": 3.44, "Voronoi_volume_A3": 17.1, "from_the_nearest_Ru_site_A": 0.42, "Bader_charge_e": 1.5}, "emptiest_Ru_site_before_it_was_emptied": {"neighbours_A": {"Ru": [2.64, 2.64, 2.64, 2.64, 2.64, 2.64, 2.7, 2.7, 2.7, 2.7, 2.7, 2.7]}, "next_atom_beyond_those_A": 3.78, "Voronoi_volume_A3": 13.5}, "nearest_atom_to_that_site_now_A": 2.29, "Y_to_that_A": 2.29, "over_the_lowest_form_eV": {"r²SCAN": 0.1}}, {"form": "C", "Y": {"neighbours_A": {"Ru": [2.74, 2.74, 2.75, 2.75, 2.75, 2.75, 2.79, 2.79, 2.79, 2.8, 2.8, 2.8]}, "next_atom_beyond_those_A": 3.75, "Voronoi_volume_A3": 15.1, "from_the_nearest_Ru_site_A": 0.02, "Bader_charge_e": 1.47}, "emptiest_Ru_site_before_it_was_emptied": {"neighbours_A": {"Ru": [2.64, 2.64, 2.64, 2.64, 2.64, 2.64, 2.7, 2.7, 2.7, 2.7, 2.7, 2.7]}, "next_atom_beyond_those_A": 3.78, "Voronoi_volume_A3": 13.5}, "nearest_atom_to_that_site_now_A": 2.61, "Y_to_that_A": 4.67, "over_the_lowest_form_eV": {"r²SCAN": 0.8}}], "lowest_form_over_the_lowest_state_of_Y_here_eV": {"r²SCAN": 1.98, "PBEsol": 2.15, "RPBE": 1.87}, "main_hops": [{"hop": 1, "between_forms": ["B", "B"], "atoms_that_move_A": [["Y", 1.87]], "Y_at_the_top": {"neighbours_A": {"Ru": [2.51, 2.54, 2.54, 2.58, 2.97, 2.97, 2.97, 2.97]}, "next_atom_beyond_those_A": 3.5, "Voronoi_volume_A3": 18.2, "Bader_charge_e": 1.48}, "top_over_its_two_ends_eV": {"r²SCAN": [0.36, 0.36]}, "top_over_the_lowest_form_eV": {"r²SCAN": 0.46}}, {"hop": 2, "between_forms": ["B", "C"], "atoms_that_move_A": [["Ru", 2.59]], "Ru_at_the_top": {"neighbours_A": {"Ru": [2.4, 2.44, 2.45, 2.56]}, "next_atom_beyond_those_A": 2.82, "Voronoi_volume_A3": 16.8, "Bader_charge_e": 0.0}, "top_over_its_two_ends_eV": {"r²SCAN": [2.23, 1.53]}, "top_over_the_lowest_form_eV": {"r²SCAN": 2.33}}, {"hop": 3, "between_forms": ["B", "one that isn't listed"], "atoms_that_move_A": [["Ru", 2.56]], "Ru_at_the_top": {"neighbours_A": {"Ru": [2.39, 2.44, 2.44, 2.56, 2.78, 2.78, 2.85, 2.85]}, "next_atom_beyond_those_A": 3.27, "Voronoi_volume_A3": 16.6, "Bader_charge_e": -0.0}, "top_over_the_lowest_form_eV": {"r²SCAN": 2.34}}], "lowest_route_in_any_direction": {"hops_in_a_repeat": 6, "repeat_A": 2.7, "highest_hop": 3, "migration_barrier_eV": {"r²SCAN": 2.34, "PBEsol": 2.44, "RPBE": 2.15}}}, {"defect": "Y as an interstitial, or on a site beside an interstitial Ru atom", "not_calculated": "The learned potential put this defect's forms, and any routes that it found, over 1 eV above another's."}], "at_the_boundary": [{"defect": "Y on a site", "searched": {"PET-MAD": {"starts": 22, "forms": 6}, "r²SCAN": {"forms": 1}}, "forms": [{"form": "A", "Y": {"height_A": 0.0, "neighbours_A": {"Ru": [2.69, 2.78, 2.78, 2.83, 2.83, 2.83, 2.83, 3.0, 3.0, 3.0, 3.0, 3.01, 3.01]}, "next_atom_beyond_those_A": 3.71, "Voronoi_volume_A3": 16.5, "from_the_nearest_Ru_site_A": 0.01, "Bader_charge_e": 1.54}, "over_the_lowest_form_eV": {"r²SCAN": 0.0}}], "lowest_form_over_the_lowest_state_of_Y_here_eV": {"r²SCAN": 0.0, "PBEsol": 0.0, "RPBE": 0.0}}, {"defect": "Y in place of Ru, with one Ru vacancy", "searched": {"PET-MAD": {"starts": 122, "forms": 93, "paths": 393}, "r²SCAN": {"forms": 14, "paths": 11, "further_tops_looked_at": 8}}, "forms": [{"form": "A", "Y": {"height_A": 0.0, "neighbours_A": {"Ru": [2.79, 2.79, 2.83, 2.83, 2.83, 2.83, 2.97, 2.98, 2.98, 2.98, 3.02, 3.02]}, "next_atom_beyond_those_A": 3.53, "Voronoi_volume_A3": 17.7, "from_the_nearest_Ru_site_A": 0.28, "Bader_charge_e": 1.58}, "emptiest_Ru_site_before_it_was_emptied": {"height_A": 0.0, "neighbours_A": {"Ru": [2.53, 2.53, 2.53, 2.53, 2.59, 2.64, 2.64, 2.64, 2.64, 2.7, 2.7]}, "next_atom_beyond_those_A": 3.55, "Voronoi_volume_A3": 12.9}, "nearest_atom_to_that_site_now_A": 2.31, "Y_to_that_A": 2.31, "over_the_lowest_form_eV": {"r²SCAN": 0.0}}, {"form": "B", "Y": {"height_A": 0.1, "neighbours_A": {"Ru": [2.64, 2.75, 2.78, 2.83, 2.87, 2.87, 2.94, 2.95, 2.95, 2.96, 3.03, 3.08]}, "next_atom_beyond_those_A": 3.52, "Voronoi_volume_A3": 17.4, "from_the_nearest_Ru_site_A": 0.15, "Bader_charge_e": 1.55}, "emptiest_Ru_site_before_it_was_emptied": {"height_A": 1.95, "neighbours_A": {"Ru": [2.53, 2.53, 2.59, 2.6, 2.6, 2.67, 2.67, 2.7, 2.7, 2.81, 2.93, 2.93]}, "next_atom_beyond_those_A": 3.66, "Voronoi_volume_A3": 13.6}, "nearest_atom_to_that_site_now_A": 2.37, "Y_to_that_A": 2.78, "over_the_lowest_form_eV": {"r²SCAN": 1.05}}, {"form": "C", "Y": {"height_A": 3.01, "neighbours_A": {"Ru": [2.64, 2.72, 2.8, 2.85, 2.85, 2.86, 2.91, 2.94, 2.97, 3.02, 3.07, 3.11]}, "next_atom_beyond_those_A": 3.49, "Voronoi_volume_A3": 17.6, "from_the_nearest_Ru_site_A": 0.47, "Bader_charge_e": 1.55}, "emptiest_Ru_site_before_it_was_emptied": {"height_A": 1.31, "neighbours_A": {"Ru": [2.62, 2.64, 2.64, 2.65, 2.65, 2.67, 2.67, 2.7, 2.7, 2.71, 2.71, 2.81]}, "next_atom_beyond_those_A": 3.66, "Voronoi_volume_A3": 13.6}, "nearest_atom_to_that_site_now_A": 2.34, "Y_to_that_A": 2.37, "over_the_lowest_form_eV": {"r²SCAN": 1.48}}, {"form": "D", "Y": {"height_A": 1.32, "neighbours_A": {"Ru": [2.69, 2.7, 2.78, 2.78, 2.78, 2.79, 2.79, 2.8, 2.81, 2.84, 2.86, 3.03]}, "next_atom_beyond_those_A": 3.44, "Voronoi_volume_A3": 15.5, "from_the_nearest_Ru_site_A": 0.16, "Bader_charge_e": 1.48}, "emptiest_Ru_site_before_it_was_emptied": {"height_A": 3.44, "neighbours_A": {"Ru": [2.63, 2.64, 2.64, 2.65, 2.67, 2.67, 2.7, 2.7, 2.71, 2.71, 2.72, 2.72]}, "next_atom_beyond_those_A": 3.55, "Voronoi_volume_A3": 13.6}, "nearest_atom_to_that_site_now_A": 2.55, "Y_to_that_A": 4.72, "over_the_lowest_form_eV": {"r²SCAN": 2.59}}], "lowest_form_over_the_lowest_state_of_Y_here_eV": {"r²SCAN": 0.88, "PBEsol": 1.03, "RPBE": 0.86}, "main_hops": [{"hop": 1, "between_forms": ["B", "one that isn't listed"], "atoms_that_move_A": [["Ru", 2.26]], "Ru_at_the_top": {"height_A": 0.96, "neighbours_A": {"Ru": [2.39, 2.42, 2.5, 2.57, 2.79, 2.8, 2.95]}, "next_atom_beyond_those_A": 3.09, "Voronoi_volume_A3": 16.6, "Bader_charge_e": -0.03}, "top_over_the_lowest_form_eV": {"r²SCAN": 2.53}}, {"hop": 2, "between_forms": ["A", "B"], "atoms_that_move_A": [["Ru", 2.46]], "Ru_at_the_top": {"height_A": 1.06, "neighbours_A": {"Ru": [2.39, 2.42, 2.44, 2.68, 2.76], "Y": [2.68]}, "next_atom_beyond_those_A": 3.11, "Voronoi_volume_A3": 16.9, "Bader_charge_e": -0.12}, "top_over_its_two_ends_eV": {"r²SCAN": [2.61, 1.55]}, "top_over_the_lowest_form_eV": {"r²SCAN": 2.61}}, {"hop": 3, "between_forms": ["C", "D"], "atoms_that_move_A": [["Ru", 2.66], ["Y", 2.45]], "Y_at_the_top": {"height_A": 1.53, "neighbours_A": {"Ru": [2.62, 2.72, 2.73, 2.74, 2.75, 2.81, 2.9, 2.94, 2.94, 2.95, 3.03]}, "next_atom_beyond_those_A": 3.39, "Voronoi_volume_A3": 16.8, "Bader_charge_e": 1.51}, "top_over_its_two_ends_eV": {"r²SCAN": [2.44, 1.33]}, "top_over_the_lowest_form_eV": {"r²SCAN": 3.92}}], "lowest_route_along_[1-210]": {"hops_in_a_repeat": 8, "repeat_A": {"[1-210]": 2.7, "[10-1-1]": 0.0}, "highest_hop": 2, "migration_barrier_eV": {"r²SCAN": 2.61, "PBEsol": 2.68, "RPBE": 2.4}}, "lowest_route_along_[10-1-1]": {"hops_in_a_repeat": 13, "repeat_A": {"[1-210]": 0.0, "[10-1-1]": 6.33}, "highest_hop": 3, "migration_barrier_eV": {"r²SCAN": 3.92, "PBEsol": 4.09, "RPBE": 3.64}}}, {"defect": "Y as an interstitial, or on a site beside an interstitial Ru atom", "not_calculated": "The learned potential put this defect's forms, and any routes that it found, over 1 eV above another's."}], "result": {"in the perfect crystal": {"carried_in_r²SCAN_by": "Y in place of Ru, with one Ru vacancy", "activation_energy_eV": {"r²SCAN": 4.32, "PBEsol": 4.59, "RPBE": 4.02}}, "along [1-210]": {"carried_in_r²SCAN_by": "Y in place of Ru, with one Ru vacancy", "activation_energy_eV": {"r²SCAN": 3.49, "PBEsol": 3.71, "RPBE": 3.27}}, "along [10-1-1]": {"carried_in_r²SCAN_by": "Y in place of Ru, with one Ru vacancy", "activation_energy_eV": {"r²SCAN": 4.8, "PBEsol": 5.12, "RPBE": 4.5}}, "segregation_energy_eV_negative_if_bound": {"r²SCAN": -1.51, "PBEsol": -1.52, "RPBE": -1.42}, "easiest_top_over_the_lowest_state_in_the_perfect_crystal_eV": {"r²SCAN": 1.98, "PBEsol": 2.19, "RPBE": 1.84}, "easiest_direction_less_the_perfect_crystal_eV": {"r²SCAN": -0.83, "PBEsol": -0.89, "RPBE": -0.75}, "agreement": "The methods agree on the sign. In r²SCAN, PBEsol and RPBE the activation energy is lower along the boundary. They span 0.14 eV, or 16% of the largest.", "with_the_segregation_energy_counted": {"about": "That difference plus the segregation energy is the change in the activation energy of the flux of Y, while it's dilute and in equilibrium with the perfect crystal. A strongly bound one soon fills its sites, and then gains less.", "easiest_direction_less_the_perfect_crystal_eV": {"r²SCAN": -2.34, "PBEsol": -2.41, "RPBE": -2.18}, "agreement": "The methods agree on the sign. In r²SCAN, PBEsol and RPBE that flux has a lower activation energy along the boundary. They span 0.23 eV, or 10% of the largest."}, "log10_rates": {"about": "The common logarithm of (kT/h) exp(−E/kT), per second, with that activation energy as E. The prefactor is assumed, and entropies and correlation are left out, so it may be off by a few powers of ten.", "at_100_C": {"easiest direction": {"r²SCAN": -34.2, "PBEsol": -37.2, "RPBE": -31.3, "spread": 5.9}, "perfect crystal": {"r²SCAN": -45.5, "PBEsol": -49.1, "RPBE": -41.4, "spread": 7.7}}, "at_400_C": {"easiest direction": {"r²SCAN": -13.0, "PBEsol": -14.6, "RPBE": -11.3, "spread": 3.3}, "perfect crystal": {"r²SCAN": -19.2, "PBEsol": -21.2, "RPBE": -17.0, "spread": 4.2}}}}, "structures": {"of": "Y in place of Ru, with one Ru vacancy, at the boundary, relaxed in r²SCAN", "cell_A": [[5.4082, 6.3328, 0.0], [-5.4082, 6.3328, 0.0], [0.0, 0.0, 25.3881]], "boundary_at_z_A": 12.69, "symbols": "Ru Ru Ru Ru Ru Ru Ru Ru Ru Ru Ru Ru Ru Ru Ru Ru Ru Ru Ru Ru Ru Ru Ru Ru Ru Ru Ru Ru Ru Ru Ru Ru Ru Ru Ru Ru Ru Ru Ru Ru Ru Ru Ru Ru Ru Ru Ru Ru Ru Ru Ru Ru Ru Ru Ru Ru Ru Ru Ru Ru Ru Ru Ru Ru Ru Ru Ru Ru Ru Ru Ru Ru Ru Ru Ru Ru Ru Ru Ru Ru Ru Ru Ru Ru Ru Ru Ru Ru Ru Ru Ru Ru Ru Ru Ru Ru Ru Ru Ru Ru Ru Ru Ru Ru Ru Ru Ru Ru Ru Ru Ru Ru Ru Ru Ru Ru Ru Ru Ru Ru Ru Ru Ru Ru Ru Ru Y", "lowest_form_A": [[-2.7, 10.18, 0.0], [-2.7, 7.59, 0.0], [-1.35, 12.03, 1.31], [-1.35, 9.3, 1.95], [-1.35, 9.3, 23.44], [-1.35, 12.03, 24.08], [0.0, 3.85, 0.0], [0.0, 1.26, 0.0], [1.35, 5.7, 1.31], [1.35, 2.97, 1.95], [1.35, 2.97, 23.44], [1.35, 5.7, 24.08], [0.0, 10.18, 0.0], [0.0, 7.59, 0.0], [1.35, 12.03, 1.31], [1.35, 9.3, 1.95], [1.35, 9.3, 23.44], [1.35, 12.03, 24.08], [2.7, 10.18, 0.0], [2.7, 7.59, 0.0], [4.06, 12.03, 1.31], [4.06, 9.3, 1.95], [4.06, 9.3, 23.44], [4.06, 12.03, 24.08], [-2.7, 7.3, 2.92], [-2.7, 11.06, 3.44], [-1.35, 9.06, 4.53], [-1.35, 6.48, 5.02], [-2.7, 10.78, 6.08], [-2.7, 8.19, 6.62], [-1.34, 12.52, 7.66], [-1.35, 9.94, 8.15], [-2.7, 7.93, 9.26], [-2.7, 11.68, 9.73], [-1.36, 9.62, 10.71], [-1.36, 7.01, 11.38], [-1.36, 7.0, 14.01], [-1.36, 9.62, 14.68], [-2.7, 11.68, 15.66], [-2.7, 7.93, 16.13], [-1.35, 9.94, 17.24], [-1.34, 12.52, 17.73], [-2.7, 8.19, 18.77], [-2.7, 10.78, 19.31], [-1.35, 6.48, 20.37], [-1.35, 9.06, 20.86], [-2.7, 11.06, 21.94], [-2.7, 7.3, 22.46], [0.0, 0.97, 2.92], [0.0, 4.72, 3.44], [1.35, 2.73, 4.53], [1.35, 0.14, 5.02], [-0.0, 4.46, 6.07], [-0.0, 1.86, 6.62], [1.34, 6.19, 7.66], [1.35, 3.6, 8.15], [0.01, 1.59, 9.23], [0.01, 5.36, 9.82], [1.36, 3.29, 10.71], [1.37, 0.67, 11.38], [0.02, 2.51, 12.69], [-0.06, 5.09, 12.69], [1.37, 0.67, 14.01], [1.36, 3.29, 14.68], [0.01, 5.36, 15.58], [0.01, 1.59, 16.15], [1.35, 3.6, 17.24], [1.34, 6.19, 17.73], [-0.0, 1.86, 18.77], [-0.0, 4.46, 19.32], [1.35, 0.14, 20.37], [1.35, 2.73, 20.86], [0.0, 4.72, 21.94], [0.0, 0.97, 22.47], [0.0, 7.3, 2.92], [0.0, 11.06, 3.44], [1.35, 9.07, 4.52], [1.35, 6.48, 5.02], [0.0, 10.8, 6.07], [0.0, 8.19, 6.62], [1.35, 12.51, 7.66], [1.35, 9.93, 8.16], [-0.0, 7.92, 9.23], [-0.0, 11.69, 9.82], [1.36, 9.71, 10.74], [1.34, 7.06, 11.32], [-0.01, 8.85, 12.7], [0.07, 11.42, 12.69], [1.34, 7.05, 14.06], [1.37, 9.71, 14.65], [-0.0, 11.69, 15.58], [-0.0, 7.92, 16.15], [1.35, 9.93, 17.23], [1.35, 12.51, 17.73], [0.0, 8.19, 18.77], [0.0, 10.8, 19.32], [1.35, 6.48, 20.37], [1.35, 9.07, 20.86], [0.0, 11.06, 21.94], [0.0, 7.3, 22.47], [2.7, 7.3, 2.92], [2.7, 11.06, 3.44], [4.06, 9.07, 4.52], [4.06, 6.48, 5.02], [2.7, 10.79, 6.08], [2.7, 8.19, 6.62], [4.06, 12.51, 7.66], [4.06, 9.93, 8.16], [2.71, 7.91, 9.24], [2.71, 11.69, 9.78], [4.05, 9.71, 10.74], [4.08, 7.06, 11.32], [2.71, 8.83, 12.69], [2.71, 11.46, 12.69], [4.08, 7.05, 14.06], [4.05, 9.71, 14.65], [2.71, 11.69, 15.61], [2.71, 7.91, 16.14], [4.06, 9.93, 17.23], [4.06, 12.51, 17.73], [2.7, 8.19, 18.77], [2.7, 10.79, 19.31], [4.06, 6.48, 20.37], [4.06, 9.07, 20.86], [2.7, 11.05, 21.94], [2.7, 7.3, 22.47], [-2.7, 11.13, 12.69]], "top_of_the_easiest_route_A": [[-2.7, 10.18, 0.0], [-2.7, 7.59, 0.0], [-1.35, 12.03, 1.31], [-1.35, 9.3, 1.95], [-1.35, 9.3, 23.44], [-1.35, 12.03, 24.08], [0.0, 3.85, 0.0], [0.0, 1.26, 0.0], [1.35, 5.7, 1.31], [1.35, 2.97, 1.95], [1.35, 2.97, 23.44], [1.35, 5.7, 24.08], [0.0, 10.18, 0.0], [0.0, 7.59, 0.0], [1.35, 12.03, 1.31], [1.35, 9.3, 1.95], [1.35, 9.3, 23.44], [1.35, 12.03, 24.08], [2.7, 10.18, 0.0], [2.7, 7.59, 0.0], [4.06, 12.03, 1.31], [4.06, 9.3, 1.95], [4.06, 9.3, 23.44], [4.06, 12.03, 24.08], [-2.71, 7.3, 2.92], [-2.71, 11.06, 3.44], [-1.36, 9.06, 4.53], [-1.36, 6.47, 5.01], [-2.7, 10.79, 6.07], [-2.71, 8.19, 6.61], [-1.35, 12.51, 7.66], [-1.36, 9.95, 8.2], [-2.71, 7.92, 9.24], [-2.69, 11.64, 9.71], [-2.08, 8.96, 11.64], [-1.29, 6.72, 11.39], [-1.36, 7.04, 13.98], [-1.36, 9.64, 14.62], [-2.69, 11.69, 15.68], [-2.69, 7.94, 16.14], [-1.34, 9.94, 17.22], [-1.33, 12.53, 17.74], [-2.7, 8.2, 18.77], [-2.7, 10.79, 19.3], [-1.35, 6.48, 20.37], [-1.35, 9.07, 20.86], [-2.7, 11.06, 21.94], [-2.7, 7.3, 22.47], [-0.0, 0.97, 2.92], [-0.0, 4.72, 3.44], [1.35, 2.73, 4.53], [1.35, 0.14, 5.03], [-0.01, 4.46, 6.06], [-0.01, 1.85, 6.61], [1.34, 6.2, 7.66], [1.35, 3.59, 8.12], [-0.01, 1.58, 9.21], [0.0, 5.35, 9.73], [1.24, 3.35, 10.66], [1.39, 0.68, 11.39], [-0.02, 2.5, 12.7], [-0.04, 5.03, 12.83], [1.37, 0.68, 14.02], [1.4, 3.3, 14.64], [0.02, 5.36, 15.58], [0.03, 1.6, 16.17], [1.36, 3.61, 17.22], [1.35, 6.2, 17.74], [0.01, 1.86, 18.78], [0.01, 4.47, 19.32], [1.36, 0.15, 20.37], [1.36, 2.74, 20.86], [0.0, 4.72, 21.94], [0.0, 0.97, 22.47], [-0.0, 7.3, 2.92], [-0.0, 11.06, 3.44], [1.35, 9.07, 4.53], [1.35, 6.47, 5.02], [-0.01, 10.79, 6.08], [-0.01, 8.19, 6.62], [1.34, 12.51, 7.68], [1.33, 9.91, 8.15], [-0.04, 7.94, 9.25], [-0.04, 11.67, 9.79], [1.34, 9.71, 10.74], [1.32, 7.07, 11.28], [0.11, 8.84, 12.7], [0.12, 11.42, 12.76], [1.33, 7.09, 14.1], [1.38, 9.7, 14.66], [0.01, 11.69, 15.58], [-0.0, 7.94, 16.17], [1.36, 9.93, 17.23], [1.36, 12.52, 17.73], [0.01, 8.2, 18.77], [0.01, 10.8, 19.32], [1.36, 6.48, 20.37], [1.36, 9.07, 20.86], [0.0, 11.06, 21.94], [0.0, 7.3, 22.47], [2.7, 7.3, 2.91], [2.7, 11.06, 3.44], [4.05, 9.06, 4.53], [4.05, 6.48, 5.01], [2.7, 10.79, 6.07], [2.7, 8.19, 6.61], [4.04, 12.51, 7.65], [4.04, 9.91, 8.15], [2.7, 7.9, 9.24], [2.7, 11.68, 9.75], [4.02, 9.71, 10.74], [4.12, 7.06, 11.29], [2.76, 8.8, 12.7], [2.71, 11.42, 12.78], [4.11, 7.08, 14.11], [4.07, 9.71, 14.67], [2.72, 11.69, 15.61], [2.71, 7.92, 16.17], [4.07, 9.93, 17.23], [4.07, 12.52, 17.73], [2.71, 8.2, 18.78], [2.71, 10.8, 19.31], [4.06, 6.48, 20.37], [4.06, 9.07, 20.87], [2.71, 11.06, 21.95], [2.71, 7.31, 22.47], [-2.69, 11.34, 12.68]]}, "run_times": ["search for forms and paths on the learned potential PET-MAD, 15 runs (95 to 128 atoms): 2 to 3,681 s each on 8 vCPUs (AMD EPYC, Intel Xeon).", "search for forms and paths on the learned potential PET-MAD, 2 runs (127 to 129 atoms): 1,688 to 4,816 s each on 16 vCPUs (AMD EPYC, Intel Xeon).", "force constants on the learned potential PET-MAD, from which DFT's optimiser starts, 8 runs (127 to 128 atoms): 37 to 184 s each on 8 vCPUs (AMD EPYC, Intel Xeon).", "r²SCAN relaxations of forms, paths and saddles in the DFT code, 11 runs (127 to 128 atoms): 14 to 145 s each on one H100.", "r²SCAN single point, with a search for lower electronic states, in the DFT code, 8 runs (127 to 128 atoms): 44 to 65 s each on one H100.", "PBEsol stresses of the perfect crystal, for its lattice, in the DFT code (2 atoms): 13 s on 16 vCPUs (AMD EPYC).", "PBEsol single point, with a search for lower electronic states, in the DFT code, 4 runs (127 to 128 atoms): 23 to 31 s each on one H100.", "RPBE stresses of the perfect crystal, for its lattice, in the DFT code (2 atoms): 13 s on 16 vCPUs (AMD EPYC).", "RPBE single point, with a search for lower electronic states, in the DFT code, 4 runs (127 to 128 atoms): 21 to 30 s each on one H100.", "r²SCAN single point, with a search for lower electronic states, in the DFT code (128 atoms): 682 s on 16 vCPUs (AMD EPYC).", "PBEsol single point, with a search for lower electronic states, in the DFT code (128 atoms): 284 s on 16 vCPUs (AMD EPYC).", "RPBE single point, with a search for lower electronic states, in the DFT code (128 atoms): 331 s on 16 vCPUs (AMD EPYC).", "r²SCAN relaxations of forms, paths and saddles in the DFT code, 8 runs (95 to 96 atoms): 295 to 1,191 s each on 8 vCPUs (AMD EPYC 9755).", "r²SCAN single point, with a search for lower electronic states, in the DFT code, 8 runs (95 to 96 atoms): 676 to 1,655 s each on 8 vCPUs (AMD EPYC, AMD EPYC 9755).", "PBEsol single point, with a search for lower electronic states, in the DFT code, 5 runs (95 to 96 atoms): 238 to 641 s each on 8 vCPUs (AMD EPYC, AMD EPYC 9755).", "RPBE single point, with a search for lower electronic states, in the DFT code, 5 runs (95 to 96 atoms): 251 to 629 s each on 8 vCPUs (AMD EPYC, AMD EPYC 9755)."]}